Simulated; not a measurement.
{"formula": "K3ZrS3", "space_group": "C2/m", "property": "effective masses", "method": {"name": "r²SCAN+rVV10 without spin–orbit coupling or phonons, as the bare bands' conductivity masses, averaged over each edge's carriers at 300 K", "program": "The DFT code and BoltzTraP2 26.3.1", "known_error": "In our tests against HSE06 with spin–orbit coupling, r²SCAN's mean masses were 8% off for the electrons of 12 semiconductors and 13% off for the holes of nine, which were mostly too light."}, "notes": ["A carrier's mass is the harmonic mean over directions.", "The distance to the next band is the least at one k-point, among the states within 0.1 eV of the edge.", "Values are capped at 50 mₑ. A heavier mass is only rough, and the interpolation's noise can make it far too light.", "Coordinates of k are in the reciprocal axes of the conventional cell."], "caution": "The crystal's structure or ground state is in some doubt; see the notes after the results.", "values": {"electron_mass_mₑ": 0.88, "electron_masses_by_direction_mₑ": {"at 6° from [10−1]": 0.62, "along b": 0.96, "along [101]": 1.3}, "electron_density_of_states_mass_mₑ": 0.89, "effective_density_of_conduction_states_at_300_K_per_cm3": 2.1e+19, "conduction_bottom_at": "Γ", "distance_to_the_next_conduction_band_eV": 0.35, "hole_mass_mₑ": 1.6, "hole_masses_by_direction_mₑ": {"along a": 0.9, "normal to the ab plane": 1.4, "along b": "over 50"}, "hole_density_of_states_mass_mₑ": 3.5, "effective_density_of_valence_states_at_300_K_per_cm3": 1.7e+20, "valence_top_at": "zone-boundary point k = (0.5, 0.5, 0)", "distance_to_the_next_valence_band_eV": 2.91}, "structure": {"cell": {"a": 8.619, "b": 13.035, "c": 7.673, "beta": 101.61}, "sites": [["K", "4g", 0, 0.1722, 0], ["K", "4h", 0, 0.2635, 0.5], ["K", "4i", 0.3889, 0, 0.1425], ["Zr", "4i", 0.1697, 0, 0.6381], ["S", "4i", 0.1027, 0, 0.3034], ["S", "8j", 0.1993, 0.348, 0.2232]], "relaxed_in": "r²SCAN+rVV10", "starting_structure": "a guess, made by putting other elements into a known structure and scaling its cell"}, "ground_state": {"method": "r²SCAN+rVV10", "program": "dft", "energy_above_hull_meV_per_atom": 56, "magnetic_order": "none"}, "notes_on_the_results": {"notes": ["Holes, whose edge lies at the zone-boundary point k = (0.5, 0.5, 0): 0.90 mₑ along a, 1.42 normal to the ab plane and 58 along b, with a harmonic mean of 1.64. Their density-of-states mass, with all bands and valleys, is 3.55 mₑ. At the edge's own wavevector, the next band lies 3.05 eV lower. Among the states within 0.1 eV of the edge, that vertical distance falls to about 2.91 eV.", "The remaining notes are on the crystal's structure and ground state.", "At its size, the gap in r²SCAN+rVV10 is typically 20 to 40% too narrow, by our tests, and can be under half the real one."]}, "run_times": {"this_property": ["r²SCAN+rVV10 single point with band energies, 5 runs (14 atoms, 60 k-points): from 12 s (bands at 44 k-points) to 26 s (bands at 320 k-points) on 16 vCPUs (Intel Xeon), summing to 1.9 min.", "BoltzTraP2, band interpolation and Boltzmann transport (14 atoms, 4 bands, 541 irreducible k-points): 5 s on 4 vCPUs (AMD EPYC).", "Together these used 31 vCPU-minutes."]}}